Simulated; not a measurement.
{"material": "amorphous Sr₄₈Si₃₅Mg₁₇ oxide", "family": "silicate, aluminate and oxynitride glasses", "design": {"Al": 0, "Mg": 17, "Sr": 48, "La": 0, "Y": 0, "Sc": 0, "Ta": 0, "Ti": 0, "nitrogen": 0}, "nominal_atomic_percent": {"Sr": 20.43, "Si": 14.89, "Mg": 7.23, "O": 57.45}, "method": "One small cell of this glass, which a learned potential quenched from the melt. r²SCAN in the DFT code relaxed the atoms without spin, in a cell whose volume the potential had set, and HSE06 was run on the result. A gap lies between a cell's highest filled and lowest empty levels at Γ, so tail and defect states count. The formation energy is from the elements' crystals and O₂ and N₂ molecules, with no correction. The quench is many orders of magnitude faster than any real melt's, and the glass has no hydrogen or pores, so a deposited film may be denser or lighter. This composition may crystallise or unmix when it is really melted.", "check_against_measurements": "None of these values has been checked against measurements.", "atoms_in_the_cell": {"Mg": 5, "O": 45, "Si": 12, "Sr": 16}, "shows_crystalline_order": false, "formation_energy_ev_per_atom": -3.15, "r2scan_gap_ev": 4.22, "hse06_gap_ev": 5.217, "relaxation": {"converged": true, "steps": 5, "energy_change_ev": -0.081, "largest_force_left_ev_per_angstrom": 0.046}, "structure_from_the_learned_potential": {"cubic_cell_side_angstrom": 10.555, "positions_angstrom": {"Mg": [[8.172, 6.078, 10.551], [3.67, 1.019, 4.846], [1.052, 1.972, 6.019], [7.828, 5.993, 4.699], [6.123, 9.425, 10.36]], "O": [[7.368, 4.588, 6.212], [8.572, 1.56, 4.538], [6.433, 0.092, 8.821], [5.9, 2.637, 8.893], [9.111, 4.385, 0.8], [2.391, 10.214, 9.882], [9.87, 8.784, 8.863], [2.255, 9.191, 3.04], [8.1, 5.472, 8.649], [6.859, 7.092, 3.252], [7.083, 4.538, 3.329], [0.259, 5.884, 6.748], [8.071, 9.855, 5.833], [7.419, 1.644, 6.86], [2.747, 4.885, 8.589], [7.541, 8.12, 10.167], [7.646, 7.069, 6.435], [0.114, 2.285, 1.19], [5.315, 0.101, 4.11], [1.888, 5.65, 4.548], [4.591, 8.645, 9.436], [6.498, 5.544, 0.915], [2.435, 8.338, 8.001], [4.632, 5.731, 2.737], [1.587, 8.967, 5.668], [0.514, 4.006, 9.635], [3.866, 2.937, 5.242], [10.333, 9.279, 3.895], [10.007, 1.027, 6.763], [0.282, 3.642, 5.323], [1.051, 4.738, 1.654], [2.807, 2.735, 10.253], [9.787, 7.181, 0.404], [9.78, 5.853, 4.285], [3.647, 10.365, 6.591], [5.602, 6.048, 7.775], [2.475, 7.531, 10.531], [9.339, 9.851, 0.722], [1.667, 2.443, 7.876], [5.432, 9.932, 1.57], [3.991, 1.601, 2.484], [6.701, 1.577, 2.352], [1.647, 0.778, 4.489], [8.422, 1.973, 9.246], [4.032, 7.859, 5.864]], "Si": [[2.98, 8.879, 6.528], [2.971, 8.733, 9.571], [0.093, 3.841, 0.699], [7.143, 5.776, 7.35], [9.121, 8.558, 10.319], [5.351, 0.693, 2.552], [7.047, 1.569, 8.486], [6.256, 5.729, 2.533], [8.592, 0.812, 5.973], [1.278, 9.739, 4.221], [0.463, 5.29, 5.242], [2.038, 3.511, 9.078]], "Sr": [[4.526, 6.037, 9.952], [9.399, 3.668, 7.56], [4.517, 8.206, 3.396], [0.769, 6.557, 9.06], [9.799, 8.253, 6.387], [7.074, 3.11, 0.519], [3.923, 1.207, 8.637], [10.45, 0.609, 9.307], [2.008, 0.743, 1.471], [9.419, 3.411, 3.285], [6.305, 2.758, 4.841], [3.0, 3.978, 3.02], [0.696, 7.111, 2.374], [8.21, 10.031, 3.041], [6.096, 8.856, 7.038], [3.692, 5.268, 6.342]]}}, "structure_relaxed_by_dft": {"cubic_cell_side_angstrom": 10.555, "positions_angstrom": {"Mg": [[8.18, 6.066, 0.005], [3.667, 1.038, 4.851], [1.031, 1.962, 6.009], [7.838, 6.013, 4.699], [6.127, 9.426, 10.365]], "O": [[7.398, 4.595, 6.218], [8.56, 1.557, 4.552], [6.441, 0.089, 8.827], [5.897, 2.624, 8.912], [9.109, 4.376, 0.819], [2.401, 10.183, 9.881], [9.849, 8.771, 8.858], [2.268, 9.205, 3.035], [8.112, 5.468, 8.652], [6.844, 7.11, 3.243], [7.078, 4.562, 3.325], [0.266, 5.868, 6.751], [8.051, 9.849, 5.834], [7.398, 1.639, 6.873], [2.752, 4.848, 8.623], [7.547, 8.107, 10.204], [7.685, 7.069, 6.45], [0.122, 2.283, 1.208], [5.291, 0.122, 4.089], [1.877, 5.656, 4.548], [4.606, 8.638, 9.418], [6.483, 5.558, 0.91], [2.455, 8.324, 7.985], [4.634, 5.732, 2.748], [1.597, 8.962, 5.652], [0.492, 3.978, 9.635], [3.882, 2.961, 5.246], [10.336, 9.297, 3.9], [9.981, 1.011, 6.768], [0.271, 3.642, 5.305], [1.05, 4.726, 1.646], [2.761, 2.658, 10.238], [9.802, 7.179, 0.4], [9.786, 5.853, 4.28], [3.631, 10.382, 6.588], [5.624, 6.053, 7.753], [2.493, 7.502, 10.499], [9.336, 9.856, 0.699], [1.66, 2.454, 7.848], [5.4, 9.978, 1.553], [4.004, 1.662, 2.485], [6.707, 1.58, 2.35], [1.658, 0.777, 4.484], [8.414, 1.962, 9.26], [4.05, 7.879, 5.852]], "Si": [[2.988, 8.89, 6.517], [2.987, 8.714, 9.555], [0.085, 3.827, 0.705], [7.168, 5.779, 7.352], [9.126, 8.552, 10.321], [5.34, 0.727, 2.548], [7.041, 1.565, 8.503], [6.252, 5.745, 2.528], [8.569, 0.804, 5.981], [1.29, 9.743, 4.212], [0.458, 5.291, 5.244], [2.014, 3.477, 9.08]], "Sr": [[4.553, 6.037, 9.929], [9.387, 3.662, 7.568], [4.538, 8.245, 3.393], [0.766, 6.536, 9.059], [9.81, 8.29, 6.395], [7.062, 3.104, 0.519], [3.931, 1.192, 8.624], [10.439, 0.6, 9.33], [2.061, 0.758, 1.443], [9.379, 3.43, 3.283], [6.301, 2.784, 4.866], [2.993, 3.964, 3.052], [0.713, 7.081, 2.388], [8.22, 10.063, 3.011], [6.11, 8.818, 7.086], [3.648, 5.276, 6.355]]}}, "run_times": ["a learned potential's quench at 7 K/ps in LAMMPS, 4 melts to a run, 4 runs (399 to 402 atoms): 3,370 to 3,749 s each on 4 vCPUs (AMD EPYC).", "a learned potential's quench of 6 small cells in LAMMPS (80 atoms): 301 s on 4 vCPUs (AMD EPYC).", "r²SCAN relaxation, 6 runs (78 to 82 atoms): 27 to 113 s each on 16 vCPUs (Intel Xeon).", "r²SCAN single point, 6 runs (78 to 82 atoms): 10 to 18 s each on 16 vCPUs (Intel Xeon).", "HSE06 single point, 6 runs (78 to 82 atoms): 30 to 57 s each on 16 vCPUs (Intel Xeon)."]}